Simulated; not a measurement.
{"series": "Diffusion of F along grain boundaries of Ag (fcc)", "what_changes": "the boundary", "about": "These values are gathered from the members' own records, and the series may have further members that aren't given here. A pair of members is compared in the methods that have both. The methods disagree on it if two put it in opposite orders, each by more than any stated margin, and it's otherwise too close to tell if one is within that margin. Signs are counted likewise. A percentage is null where the mean size is within the margin. Agreement between methods doesn't show that they're right.", "quantities": [{"quantity": "activation energy in the easiest direction, in eV", "methods_and_checks": ["r²SCAN forms and saddles in the DFT code, from a learned potential's search, with the other methods as single points on those structures, scaled to their own lattices. They're at 0 K, with one defect in a small periodic cell. Each activation energy counts from the lowest state in its own cell, so a boundary that binds the mover can have a higher one than the crystal and still carry more. H, B, C, N and O were made to travel only as interstitials. This sort missed its lab check, of activation energies in metals. Differences between guests in one metal were off by 0.41 eV, or 148% of their measured size. Differences between metals' self-diffusion were off by 0.50 eV, or 54% of their measured size. Most guests' measurements are of the triple product, which includes segregation, and were compared with the route's top over the guest in the perfect crystal. The median of three of our higher-energy boundaries stood for a polycrystal. Each was taken in its easiest direction, though a real polycrystal needs the harder ones too."], "members": [{"member": "Σ11 (113)[1-10] symmetric tilt boundary", "r²SCAN": 0.54, "PBEsol": 0.71, "RPBE": 0.52}, {"member": "Σ5 (310)[001] symmetric tilt boundary", "r²SCAN": 0.34, "PBEsol": 0.42, "RPBE": 0.27}, {"member": "Σ5 (210)[001] symmetric tilt boundary", "note": "For F in place of Ag, with one Ag vacancy, at the boundary: in its lowest form the two sides have sheared by 0.4 Å, which one defect couldn't do to a wide boundary, so its energy depends on the cell's coverage.", "r²SCAN": 0.19, "PBEsol": 0.32, "RPBE": 0.16}], "agreement": {"margin": 0.05, "all methods": {"on_each_member's_sign": {"agree": 3, "disagree": 0}, "on_each_pair's_order": {"agree": 3, "disagree": 0}}, "PBEsol against r²SCAN": {"on_each_member's_sign": {"agree": 3, "disagree": 0}, "on_each_pair's_order": {"agree": 3, "disagree": 0}, "mean_difference": 0.127, "mean_absolute_difference_as_percent_of_the_mean_size": 35.5, "mean_absolute_difference_in_changes_between_members_as_percent_of_their_mean_size": 25.7}, "RPBE against r²SCAN": {"on_each_member's_sign": {"agree": 3, "disagree": 0}, "on_each_pair's_order": {"agree": 3, "disagree": 0}, "mean_difference": -0.04, "mean_absolute_difference_as_percent_of_the_mean_size": 11.2, "mean_absolute_difference_in_changes_between_members_as_percent_of_their_mean_size": 14.3}}}, {"quantity": "segregation energy of the lowest state, in eV (negative where it's bound)", "methods_and_checks": ["r²SCAN forms and saddles in the DFT code, from a learned potential's search, with the other methods as single points on those structures, scaled to their own lattices. They're at 0 K, with one defect in a small periodic cell. Each activation energy counts from the lowest state in its own cell, so a boundary that binds the mover can have a higher one than the crystal and still carry more. H, B, C, N and O were made to travel only as interstitials. This sort missed its lab check, of activation energies in metals. Differences between guests in one metal were off by 0.41 eV, or 148% of their measured size. Differences between metals' self-diffusion were off by 0.50 eV, or 54% of their measured size. Most guests' measurements are of the triple product, which includes segregation, and were compared with the route's top over the guest in the perfect crystal. The median of three of our higher-energy boundaries stood for a polycrystal. Each was taken in its easiest direction, though a real polycrystal needs the harder ones too."], "members": [{"member": "Σ11 (113)[1-10] symmetric tilt boundary", "r²SCAN": -0.19, "PBEsol": -0.22, "RPBE": -0.19}, {"member": "Σ5 (310)[001] symmetric tilt boundary", "r²SCAN": -0.7, "PBEsol": -0.75, "RPBE": -0.56}, {"member": "Σ5 (210)[001] symmetric tilt boundary", "note": "For F in place of Ag, with one Ag vacancy, at the boundary: in its lowest form the two sides have sheared by 0.4 Å, which one defect couldn't do to a wide boundary, so its energy depends on the cell's coverage.", "r²SCAN": -0.57, "PBEsol": -0.69, "RPBE": -0.5}], "agreement": {"margin": 0.05, "all methods": {"on_each_member's_sign": {"agree": 3, "disagree": 0}, "on_each_pair's_order": {"agree": 3, "disagree": 0}}, "PBEsol against r²SCAN": {"on_each_member's_sign": {"agree": 3, "disagree": 0}, "on_each_pair's_order": {"agree": 3, "disagree": 0}, "mean_difference": -0.0667, "mean_absolute_difference_as_percent_of_the_mean_size": 13.7, "mean_absolute_difference_in_changes_between_members_as_percent_of_their_mean_size": 17.6}, "RPBE against r²SCAN": {"on_each_member's_sign": {"agree": 3, "disagree": 0}, "on_each_pair's_order": {"agree": 3, "disagree": 0}, "mean_difference": 0.07, "mean_absolute_difference_as_percent_of_the_mean_size": 14.4, "mean_absolute_difference_in_changes_between_members_as_percent_of_their_mean_size": 27.5}}}, {"quantity": "activation energy in the easiest direction less the perfect crystal's, in eV", "methods_and_checks": ["r²SCAN forms and saddles in the DFT code, from a learned potential's search, with the other methods as single points on those structures, scaled to their own lattices. They're at 0 K, with one defect in a small periodic cell. Each activation energy counts from the lowest state in its own cell, so a boundary that binds the mover can have a higher one than the crystal and still carry more. H, B, C, N and O were made to travel only as interstitials. This sort missed its lab check, of activation energies in metals. Differences between guests in one metal were off by 0.41 eV, or 148% of their measured size. Differences between metals' self-diffusion were off by 0.50 eV, or 54% of their measured size. Most guests' measurements are of the triple product, which includes segregation, and were compared with the route's top over the guest in the perfect crystal. The median of three of our higher-energy boundaries stood for a polycrystal. Each was taken in its easiest direction, though a real polycrystal needs the harder ones too."], "members": [{"member": "Σ11 (113)[1-10] symmetric tilt boundary", "r²SCAN": -0.2, "PBEsol": -0.26, "RPBE": -0.16}, {"member": "Σ5 (310)[001] symmetric tilt boundary", "r²SCAN": -0.4, "PBEsol": -0.55, "RPBE": -0.41}, {"member": "Σ5 (210)[001] symmetric tilt boundary", "note": "For F in place of Ag, with one Ag vacancy, at the boundary: in its lowest form the two sides have sheared by 0.4 Å, which one defect couldn't do to a wide boundary, so its energy depends on the cell's coverage.", "r²SCAN": -0.55, "PBEsol": -0.65, "RPBE": -0.52}], "agreement": {"margin": 0.05, "all methods": {"on_each_member's_sign": {"agree": 3, "disagree": 0}, "on_each_pair's_order": {"agree": 3, "disagree": 0}}, "PBEsol against r²SCAN": {"on_each_member's_sign": {"agree": 3, "disagree": 0}, "on_each_pair's_order": {"agree": 3, "disagree": 0}, "mean_difference": -0.103, "mean_absolute_difference_as_percent_of_the_mean_size": 27.0, "mean_absolute_difference_in_changes_between_members_as_percent_of_their_mean_size": 25.7}, "RPBE against r²SCAN": {"on_each_member's_sign": {"agree": 3, "disagree": 0}, "on_each_pair's_order": {"agree": 3, "disagree": 0}, "mean_difference": 0.02, "mean_absolute_difference_as_percent_of_the_mean_size": 7.0, "mean_absolute_difference_in_changes_between_members_as_percent_of_their_mean_size": 14.3}}}, {"quantity": "activation energy of that mover's dilute flux in the easiest direction less the perfect crystal's, in eV (with the segregation energy counted)", "methods_and_checks": ["r²SCAN forms and saddles in the DFT code, from a learned potential's search, with the other methods as single points on those structures, scaled to their own lattices. They're at 0 K, with one defect in a small periodic cell. Each activation energy counts from the lowest state in its own cell, so a boundary that binds the mover can have a higher one than the crystal and still carry more. H, B, C, N and O were made to travel only as interstitials. This sort missed its lab check, of activation energies in metals. Differences between guests in one metal were off by 0.41 eV, or 148% of their measured size. Differences between metals' self-diffusion were off by 0.50 eV, or 54% of their measured size. Most guests' measurements are of the triple product, which includes segregation, and were compared with the route's top over the guest in the perfect crystal. The median of three of our higher-energy boundaries stood for a polycrystal. Each was taken in its easiest direction, though a real polycrystal needs the harder ones too."], "members": [{"member": "Σ11 (113)[1-10] symmetric tilt boundary", "r²SCAN": -0.39, "PBEsol": -0.48, "RPBE": -0.36}, {"member": "Σ5 (310)[001] symmetric tilt boundary", "r²SCAN": -1.1, "PBEsol": -1.3, "RPBE": -0.97}, {"member": "Σ5 (210)[001] symmetric tilt boundary", "note": "For F in place of Ag, with one Ag vacancy, at the boundary: in its lowest form the two sides have sheared by 0.4 Å, which one defect couldn't do to a wide boundary, so its energy depends on the cell's coverage.", "r²SCAN": -1.12, "PBEsol": -1.34, "RPBE": -1.02}], "agreement": {"margin": 0.05, "all methods": {"on_each_member's_sign": {"agree": 3, "disagree": 0}, "on_each_pair's_order": {"agree": 2, "disagree": 0, "too_close_to_tell": 1}}, "PBEsol against r²SCAN": {"on_each_member's_sign": {"agree": 3, "disagree": 0}, "on_each_pair's_order": {"agree": 2, "disagree": 0, "too_close_to_tell": 1}, "mean_difference": -0.17, "mean_absolute_difference_as_percent_of_the_mean_size": 19.5, "mean_absolute_difference_in_changes_between_members_as_percent_of_their_mean_size": 17.8}, "RPBE against r²SCAN": {"on_each_member's_sign": {"agree": 3, "disagree": 0}, "on_each_pair's_order": {"agree": 2, "disagree": 0, "too_close_to_tell": 1}, "mean_difference": 0.0867, "mean_absolute_difference_as_percent_of_the_mean_size": 10.0, "mean_absolute_difference_in_changes_between_members_as_percent_of_their_mean_size": 13.7}}}]}